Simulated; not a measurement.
{"formula": "Ag3AsSe4", "space_group": "I-42m", "property": "Bader charges", "method": {"name": "r²SCAN+rVV10, with Bader's analysis of the density", "program": "our DFT code", "known_error": "In our tests on over 100 crystals, our DFT code's and VASP's mean charges of an element differed by 0.01 e in the median, and by about 0.3 e at most, in perchlorates, where our DFT code's match a calculation with all the electrons."}, "notes": ["A Bader charge is not an oxidation state: in a salt it's usually smaller, and in an alloy it also counts how the atoms share the space.", "Our own script averages the atoms' charges, and gives any maximum of the density on a bond between two like atoms of a non-metal or metalloid to those atoms.", "Electrons between the atoms, as in an electride, count as an atom's unless the density has a maximum there.", "The remaining notes are on the crystal's structure and ground state.", "r²SCAN+rVV10 puts Cu's and Ag's filled d levels too high, so such a compound's gap is typically 0.6 to 1.1 eV too narrow, and can close."], "structure": {"cell": {"a": 5.969, "c": 11.518}, "sites": [["Ag", "2a", 0, 0, 0], ["Ag", "4d", 0, 0.5, 0.25], ["As", "2b", 0, 0, 0.5], ["Se", "8i", 0.2289, 0.2289, 0.3814]], "relaxed_in": "r²SCAN+rVV10", "starting_structure": "a guess, made by putting other elements into another crystal's structure, and relaxing or resizing it with learned potentials"}, "values": {"mean_charges_e": {"Ag": 0.34, "As": 0.65, "Se": -0.42}, "mean_basin_volumes_Å3": {"Ag": 23.4, "As": 18.7, "Se": 29.1}}, "ground_state": {"method": "r²SCAN+rVV10", "program": "our DFT code", "energy_above_hull_meV_per_atom": 58, "magnetic_order": "none"}, "notes_on_the_results": {"notes": ["The remaining notes are on the crystal's structure and ground state.", "Another structure of this formula, one built by analogy with a form of Ag₃PSe₄, in space group Pmn2_1, lies 19 meV per atom below the crystal."]}, "run_times": {"this_property": ["Our DFT code, r²SCAN+rVV10 single point with Bader charges (8 atoms, 432 k-points): 30 s on 4 vCPUs (AMD EPYC)."]}}